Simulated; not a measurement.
{"formula": "SrMg3TiN4", "space_group": "I4_1/a", "property": "Bader charges", "method": {"name": "r²SCAN, with Bader's analysis of the density", "program": "our DFT code", "known_error": "In our tests on over 100 crystals, our DFT code's and VASP's mean charges of an element differed by 0.01 e in the median, and by about 0.3 e at most, in perchlorates, where our DFT code's match a calculation with all the electrons."}, "notes": ["A Bader charge is not an oxidation state: in a salt it's usually smaller, and in an alloy it also counts how the atoms share the space.", "Our own script averages the atoms' charges, and gives any maximum of the density on a bond between two like atoms of a non-metal or metalloid to those atoms.", "The remaining notes are on the crystal's structure and ground state.", "The gap in r²SCAN is typically 20 to 30% too narrow, by our tests."], "values": {"mean_charges_e": {"Sr": 1.49, "Mg": 1.68, "Ti": 1.94, "N": -2.12}, "mean_basin_volumes_Å3": {"Sr": 17.1, "Mg": 5.3, "Ti": 8.6, "N": 19.7}}, "structure": {"origin_choice": 2, "cell": {"a": 11.845, "c": 13.731}, "sites": [["Sr", "16f", 0.2446, 0.0042, 0.3155], ["Mg", "16f", 0.0158, 0.4021, 0.8177], ["Mg", "16f", 0.023, 0.4083, 0.5596], ["Mg", "16f", 0.0237, 0.4078, 0.0626], ["Ti", "16f", 0.0273, 0.4205, 0.31], ["N", "16f", 0.0631, 0.0862, 0.4276], ["N", "16f", 0.0657, 0.0787, 0.1943], ["N", "16f", 0.0758, 0.0759, 0.6864], ["N", "16f", 0.0848, 0.0837, 0.9422]], "relaxed_in": "r²SCAN", "starting_structure": "a guess, made by putting other elements into another crystal's structure, and relaxing or resizing it with learned potentials"}, "ground_state": {"method": "r²SCAN", "program": "our DFT code", "energy_above_hull_meV_per_atom": 0, "magnetic_order": "none"}, "run_times": {"this_property": ["Our DFT code, r²SCAN single point with Bader charges (72 atoms, 4×4×4 k-mesh): 82 s on 16 vCPUs (Intel Xeon)."]}}